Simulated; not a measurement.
{"formula": "La2HfCo", "space_group": "Pnma", "property": "Bader charges", "method": {"name": "r²SCAN, with Bader's analysis of the density", "program": "our DFT code", "known_error": "In our tests on over 100 crystals, our DFT code's and VASP's mean charges of an element differed by 0.01 e in the median, and by about 0.3 e at most, in perchlorates, where our DFT code's match a calculation with all the electrons."}, "notes": ["A Bader charge is not an oxidation state: in a salt it's usually smaller, and in an alloy it also counts how the atoms share the space.", "Our own script averages the atoms' charges, and gives any maximum of the density on a bond between two like atoms of a non-metal or metalloid to those atoms.", "Electrons between the atoms, as in an electride, count as an atom's unless the density has a maximum there.", "The values leave out spin–orbit coupling."], "values": {"mean_charges_e": {"La": 0.8, "Hf": 0.17, "Co": -1.78}, "mean_basin_volumes_Å3": {"La": 26.3, "Hf": 28.1, "Co": 23.4}}, "structure": {"cell": {"a": 6.683, "b": 9.872, "c": 6.312}, "sites": [["La", "8d", 0.1886, 0.0703, 0.1771], ["Hf", "4c", 0.0586, 0.25, 0.6794], ["Co", "4c", 0.3848, 0.25, 0.484]], "relaxed_in": "r²SCAN", "starting_structure": "a guess, made by putting other elements into a known structure and scaling its cell"}, "ground_state": {"method": "r²SCAN", "program": "our DFT code", "energy_above_hull_meV_per_atom": 305, "magnetic_order": "none"}, "run_times": {"this_property": ["Our DFT code, r²SCAN single point with Bader charges (16 atoms, 216 k-points): 49 s on 16 vCPUs (Intel Xeon)."]}}